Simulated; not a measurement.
{"material": "P-3m1 Ti₂O(01-11) on Pnma CaTiO₃(001)", "family": "metals on semiconductors and insulators", "design": {"substrate": "CaTiO3", "film": "Ti2O", "fit": 1}, "method": "One abrupt interface between two stoichiometric slabs in vacuum, at 0 K, with the film strained to the substrate. Indices are on the axes of each space group's standard setting. Each crystal was relaxed beforehand in r²SCAN+rVV10 in VASP. The learned potential PET-MAD ranked its faces and endings, and with D3 chose the arrangement, and but for magnetic metals and some other magnets set the film's thinning and inner displacements and each slab's far face, which DFT holds as they are. r²SCAN+rVV10 in our DFT code (PAW, 480 eV, dipole correction) relaxed up to 6 Å on each side of the interface, and the same atoms of each slab alone, for up to three pairs of endings. The values are those of the pair with the highest work of separation less the cost of its two cuts, which is the potential's less what the bare slabs gain in DFT. Band edges are those of the unstrained bulk crystals in HSE06, plus any spin–orbit shift from r²SCAN in VASP, lined up by the atoms' potentials in each slab's middle, and followed to the interface along any field there.", "check_against_measurements": {"summary": "The barriers were compared with published measurements on 249 pairs, whatever face was measured and with a pair's two barriers related by its measured gap, and were 0.45 eV off for electrons and 0.53 for holes (root mean square), with the largest misses on wide gaps. Their differences between two substrates under one metal beat predicting none, though for electrons only narrowly without the gaps of over 5 eV, but those between two metals on one substrate didn't: they were 0.44 eV off against 0.38, though 70% of those measured at 0.2 eV or more had the right sign. The works were compared with those of 62 pairs, mostly from liquid drops on ceramics or glass and then raised by 28% (the median by which the solid metals' calculated surface energies exceed their liquids' measured surface tensions), and were 0.76 J/m² too high on average, most of all on nitrides, SiC and diamond, and their differences were worse than predicting none (1.04 against 0.54 J/m²). The dipole is unchecked. Where two metals' barriers were calculated to differ by 0.65 eV or more, the measured difference was typically a third of that, so a ranking of metals is the calculation's, and may not hold in real contacts. The 25 electron barriers that were calculated at 0.6 eV or less, with 1.5 eV or more for holes, were 0.5 eV too low on average. About a fifth of the library was added after this comparison: most of its magnets, ordered alloys and semimetals, every crystal of over 24 atoms, and those with Pr, Nd or a noble gas. Eleven electron barriers with those metals, seven of them Cr's, were then 0.77 eV off, or 0.43 without Cr on BN, which was 2.2 eV too low. Three more were stopped unfinished.", "properties": {"electron barrier": {"bar": "missed, with an error in a change of substrate of 0.63 eV, against a bar of 0.40 and 1.31 for predicting no change", "least_change_taken_as_resolved": "0.65 eV"}, "hole barrier": {"bar": "missed, with an error in a change of substrate of 0.80 eV, against a bar of 0.40 and 1.71 for predicting no change", "least_change_taken_as_resolved": "0.8 eV"}}, "failed": {"a barrier's change between two metals on one substrate": "an error of 0.44 eV, against a bar of 0.40 and 0.38 for predicting no change", "work of separation": "an error in a change of 1.04 J/m², against a bar of 0.45 and 0.54 for predicting no change"}}, "known_limit": "Against measurements of liquid metals on crystals with a gap, this method's works of separation did worse than predicting no change. They are those of ideal, clean faces, and can be many times the measured ones, above all on diamond, SiC and nitrides.", "warnings": ["Nothing tests how far the two crystals would react in time, or whether this interface could be grown. Other faces, endings or oxygen contents can give very different values."], "caution": "Some of these results are doubtful; see the notes after them.", "substrate": {"formula": "CaTiO3", "space_group": "Pnma", "lattice_lengths_A": [5.444, 7.62, 5.363], "face": "(001)", "cells_in_the_ending": 1, "outer_planes_before_relaxing": "O₂, O at 0.7 Å, Ca₂Ti₂ at 1.1 Å, O at 1.5 Å", "on_the_relaxed_bare_face": "each element's outermost atom lies at a depth of 0.0 Å for O, 0.7 Å for Ca and 0.9 Å for Ti", "hse06_gap_eV": 3.93, "r2scan_rvv10_gap_without_spin_orbit_coupling_eV": 2.82, "spin_orbit_coupling_included": false, "bare_ionisation_energy_eV": 7.32, "bare_electron_affinity_eV": 3.4}, "film": {"formula": "Ti2O", "space_group": "P-3m1", "lattice_lengths_A": [2.948, 2.948, 4.814], "face": "(01-11)", "cells_in_the_ending": 1, "outer_planes_before_relaxing": "Ti₂O, Ti₂O at 2.4 Å", "on_the_relaxed_bare_face": "each element's outermost atom lies at a depth of 0.0 Å for O and 0.1 Å for Ti", "note": "The lattice lengths are the unstrained crystal's, and the bare levels the strained film's.", "bare_work_function_eV": 3.56}, "fit": "5 cells of Ti₂O(01-11) on 2 of CaTiO₃(001), with [5-1-4-3] along [110], in 83.0 Å² and 230 atoms; the film is strained by +3.4% and −0.1% in the plane and −0.4% along its normal", "values": {"electron_barrier_eV": 0.1, "hole_barrier_eV": 3.83, "work_of_separation_J_per_m2": 1.99, "shortest_distance_across_A": 1.99, "interface_dipole_eV": 0.07}, "standard_errors": {"electron_barrier_eV": 0.2, "hole_barrier_eV": 0.2, "interface_dipole_eV": 0.2}, "definitions": {"electron_barrier_eV": "The substrate's conduction edge less the Fermi level.", "hole_barrier_eV": "The Fermi level less the substrate's valence edge.", "work_of_separation_J_per_m2": "The energy to part the interface into two relaxed slabs, with the film still strained.", "shortest_distance_across_A": "The shortest distance between an atom of the substrate and one of the film.", "interface_dipole_eV": "How far joining raises the film's levels against the substrate's, from where a common vacuum level puts them.", "standard_errors": "Rough allowances for tied endings, a field in a slab, charge in r²SCAN's bands or a semimetal's gap on the k-mesh. They aren't statistical, and leave out the method's own error."}, "search": ["the learned potential PET-MAD, with D3's dispersion, relaxed 32 placings, and has a work of separation of 2.17 J/m² for this one", "CaTiO₃ ends, before relaxing and in one cell of its face, in O₂, O at 0.7 Å, Ca₂Ti₂ at 1.1 Å, O at 1.5 Å", "Ti₂O ends, before relaxing and in one cell of its face, in Ti₂O, Ti₂O at 2.4 Å"], "other_endings": [], "bonding": "shortest distance across 1.99 Å (Ti–O, the film's atom first); contacts within 1.17 times their covalent radii and 0.7 Å of both atoms' shortest: Ti–O 18.1 per nm² at 1.99–2.31 Å", "structure": {"cell_A": [[5.444, 7.62, 0.0], [-5.444, 7.62, 0.0], [0.0, 0.0, 44.8]], "symbols": "O O O Ca Ti Ti Ca O O O O O O Ca Ti Ti Ca O O O O O O Ca Ti Ti Ca O O O O O O Ca Ti Ti Ca O O O O O O Ca Ti Ti Ca O O O O O O Ca Ti Ti Ca O O O O O O Ca Ti Ti Ca O O O O O O Ca Ti Ti Ca O O O O O O Ca Ti Ti Ca O O O O O O Ca Ti Ti Ca O O O O O O Ca Ti Ti Ca O O O O O O Ca Ti Ti Ca O O O O O O Ca Ti Ti Ca O O O O O O Ca Ti Ti Ca O O O Ti O Ti Ti O Ti Ti O Ti Ti O Ti Ti O Ti Ti O Ti Ti O Ti Ti O Ti Ti O Ti Ti O Ti Ti O Ti Ti O Ti Ti O Ti Ti O Ti Ti O Ti Ti O Ti Ti O Ti Ti O Ti Ti O Ti Ti O Ti Ti O Ti Ti O Ti Ti O Ti Ti O Ti Ti O Ti Ti O Ti Ti O Ti Ti O Ti Ti O Ti Ti O Ti", "substrate_atoms": 140, "positions_from_the_learned_potential_A": [[1.77, 3.75, 6.91], [-3.67, 7.69, 6.91], [-0.18, 5.72, 7.39], [-2.52, 9.53, 7.82], [-5.16, 7.57, 7.84], [0.28, 3.86, 7.84], [2.89, 5.72, 7.61], [-0.17, 9.53, 7.85], [-1.64, 11.64, 8.92], [3.81, 7.42, 8.92], [1.05, 4.06, 9.47], [1.05, 7.37, 9.46], [-2.87, 9.52, 10.1], [-0.21, 13.34, 10.49], [-2.65, 7.63, 10.47], [-2.65, 11.43, 10.47], [0.24, 1.91, 10.55], [2.84, 5.72, 10.89], [-1.15, 11.12, 11.62], [-1.15, 7.93, 11.62], [1.58, 3.51, 12.06], [-3.86, 7.92, 12.06], [0.1, 5.72, 12.77], [-2.5, 9.52, 13.14], [0.0, 0.0, 13.18], [0.0, 3.81, 13.18], [2.5, 5.72, 13.22], [-0.1, 9.52, 13.59], [-1.58, 11.73, 14.3], [3.86, 7.32, 14.3], [1.14, 4.11, 14.74], [1.14, 7.32, 14.74], [-2.82, 9.52, 15.45], [-0.22, 13.33, 15.82], [-2.72, 7.62, 15.86], [2.72, 3.81, 15.86], [0.22, 1.9, 15.91], [2.82, 5.72, 16.27], [-1.14, 11.13, 16.98], [-1.14, 7.92, 16.98], [1.58, 3.51, 17.42], [-3.86, 7.92, 17.42], [0.1, 5.72, 18.14], [-2.5, 9.52, 18.5], [0.0, 0.0, 18.54], [0.0, 3.81, 18.54], [2.5, 5.72, 18.59], [-0.1, 9.52, 18.95], [-1.59, 11.69, 19.67], [3.86, 7.36, 19.67], [1.1, 4.07, 20.15], [1.1, 7.36, 20.16], [-2.83, 9.5, 20.98], [-0.23, 13.33, 21.17], [-2.73, 7.58, 21.21], [2.72, 3.81, 21.19], [0.18, 1.92, 21.19], [2.85, 5.71, 21.53], [-1.16, 11.16, 22.4], [-1.09, 7.78, 22.43], [1.67, 3.6, 22.93], [-3.76, 7.83, 23.01], [0.52, 5.72, 24.22], [-2.4, 9.53, 23.69], [-5.38, 7.67, 23.86], [0.09, 3.84, 23.88], [2.88, 5.71, 23.75], [-0.13, 9.48, 24.4], [-1.82, 11.78, 25.42], [3.62, 7.26, 25.42], [1.77, 11.37, 6.91], [1.77, 7.69, 6.91], [-0.18, 13.34, 7.39], [2.92, 9.53, 7.82], [0.28, 7.57, 7.84], [0.28, 11.48, 7.84], [-2.56, 5.72, 7.61], [-0.17, 1.91, 7.85], [-1.64, 4.02, 8.92], [-1.63, 7.42, 8.92], [1.05, 11.68, 9.47], [-4.39, 7.37, 9.46], [2.57, 9.52, 10.1], [-0.21, 5.72, 10.49], [2.79, 7.63, 10.47], [-2.65, 3.81, 10.47], [0.24, 9.53, 10.55], [-2.61, 5.72, 10.89], [-1.15, 3.5, 11.62], [4.3, 7.93, 11.62], [1.58, 11.13, 12.06], [1.58, 7.92, 12.06], [0.1, 13.33, 12.77], [2.95, 9.52, 13.14], [0.0, 7.62, 13.18], [-0.0, 11.43, 13.18], [-2.95, 5.72, 13.22], [-0.1, 1.9, 13.59], [-1.58, 4.11, 14.3], [-1.58, 7.32, 14.3], [1.14, 11.73, 14.74], [-4.3, 7.32, 14.74], [2.62, 9.52, 15.45], [-0.22, 5.72, 15.82], [2.72, 7.62, 15.86], [2.72, 11.43, 15.86], [0.22, 9.52, 15.91], [-2.62, 5.72, 16.27], [-1.14, 3.51, 16.98], [4.3, 7.92, 16.98], [1.58, 11.13, 17.42], [1.58, 7.92, 17.42], [0.1, 13.33, 18.14], [2.95, 9.52, 18.5], [0.0, 7.62, 18.54], [-0.0, 11.43, 18.54], [-2.95, 5.72, 18.59], [-0.1, 1.9, 18.95], [-1.59, 4.11, 19.71], [-1.59, 7.32, 19.7], [1.11, 11.71, 20.18], [-4.34, 7.34, 20.18], [2.62, 9.55, 20.97], [-0.27, 5.71, 21.07], [2.72, 7.61, 21.19], [-2.73, 3.84, 21.21], [0.18, 9.49, 21.19], [-2.64, 5.71, 21.67], [-1.09, 3.64, 22.43], [4.28, 7.89, 22.41], [1.68, 11.21, 23.0], [1.66, 7.84, 22.92], [0.07, 13.33, 23.71], [3.04, 9.53, 23.69], [0.09, 7.58, 23.88], [0.06, 11.37, 23.86], [-2.91, 5.71, 23.94], [-0.13, 1.95, 24.39], [-1.42, 4.22, 25.29], [-1.42, 7.21, 25.29], [-2.1, 4.19, 37.8], [-3.48, 5.71, 37.89], [0.46, 5.7, 37.54], [-3.3, 5.7, 35.68], [0.62, 5.7, 35.5], [-0.89, 4.16, 35.37], [0.99, 5.7, 33.44], [-0.54, 4.17, 33.29], [-2.08, 5.67, 33.14], [-0.2, 4.19, 31.2], [-1.73, 5.71, 31.05], [2.18, 11.79, 30.92], [-1.4, 5.71, 28.94], [-2.91, 4.16, 28.83], [0.95, 4.2, 28.64], [-2.68, 4.06, 26.81], [1.26, 10.25, 26.65], [-0.24, 5.71, 26.3], [-2.1, 7.24, 37.8], [-3.48, 8.76, 37.89], [0.46, 8.75, 37.54], [-3.3, 8.75, 35.68], [0.62, 8.75, 35.5], [-0.89, 7.21, 35.37], [0.99, 8.75, 33.44], [-0.54, 7.22, 33.29], [-2.08, 8.72, 33.14], [-0.2, 7.24, 31.2], [-1.73, 8.76, 31.06], [-3.26, 7.22, 30.92], [-1.4, 8.79, 28.97], [-2.91, 7.26, 28.83], [0.95, 7.21, 28.65], [-2.68, 7.35, 26.81], [1.28, 13.33, 26.58], [-0.23, 8.76, 26.38], [-2.1, 10.29, 37.8], [1.97, 4.18, 37.89], [0.46, 11.79, 37.54], [2.14, 4.18, 35.68], [0.62, 11.79, 35.5], [-0.89, 10.26, 35.37], [0.99, 11.79, 33.44], [-0.54, 10.27, 33.29], [-2.08, 11.76, 33.14], [-0.2, 10.29, 31.2], [-1.74, 11.81, 31.05], [-3.27, 10.28, 30.91], [-1.37, 11.83, 28.97], [-2.93, 10.32, 28.83], [1.0, 10.23, 28.71], [-2.69, 10.45, 26.81], [-4.18, 8.8, 26.66], [-0.16, 11.81, 26.55], [3.35, 5.71, 37.8], [1.97, 7.23, 37.89], [-4.98, 7.22, 37.54], [2.14, 7.23, 35.68], [-4.83, 7.22, 35.5], [-0.89, 13.31, 35.37], [-4.45, 7.22, 33.44], [-0.54, 13.32, 33.29], [3.36, 7.19, 33.14], [-0.2, 13.34, 31.2], [3.71, 7.22, 31.05], [2.17, 5.7, 30.9], [4.07, 7.21, 28.97], [2.5, 5.71, 28.8], [1.05, 13.33, 28.72], [2.76, 5.71, 26.77], [1.2, 4.23, 26.55], [-0.16, 14.87, 26.55], [3.35, 8.76, 37.8], [1.97, 10.28, 37.89], [0.46, 2.65, 37.54], [2.14, 10.27, 35.68], [0.62, 2.65, 35.5], [4.55, 8.74, 35.37], [0.99, 2.65, 33.44], [-0.54, 1.13, 33.29], [3.36, 10.24, 33.14], [-0.2, 1.15, 31.2], [-1.73, 2.65, 31.06], [2.18, 8.73, 30.91], [-1.4, 2.62, 28.97], [2.52, 8.72, 28.83], [-4.45, 8.8, 28.72], [2.74, 8.59, 26.81], [1.2, 7.19, 26.55], [-0.23, 2.66, 26.38]], "relaxed_positions_A": [[1.77, 3.75, 6.91], [-3.67, 7.69, 6.91], [-0.18, 5.72, 7.39], [-2.52, 9.53, 7.82], [-5.16, 7.57, 7.84], [0.28, 3.86, 7.84], [2.89, 5.72, 7.61], [-0.17, 9.53, 7.85], [-1.64, 11.64, 8.92], [3.81, 7.42, 8.92], [1.05, 4.06, 9.47], [1.05, 7.37, 9.46], [-2.87, 9.52, 10.1], [-0.21, 13.34, 10.49], [-2.65, 7.63, 10.47], [-2.65, 11.43, 10.47], [0.24, 1.91, 10.55], [2.84, 5.72, 10.89], [-1.15, 11.12, 11.62], [-1.15, 7.93, 11.62], [1.58, 3.51, 12.06], [-3.86, 7.92, 12.06], [0.1, 5.72, 12.77], [-2.5, 9.52, 13.14], [0.0, 0.0, 13.18], [0.0, 3.81, 13.18], [2.5, 5.72, 13.22], [-0.1, 9.52, 13.59], [-1.58, 11.73, 14.3], [3.86, 7.32, 14.3], [1.14, 4.11, 14.74], [1.14, 7.32, 14.74], [-2.82, 9.52, 15.45], [-0.22, 13.33, 15.82], [-2.72, 7.62, 15.86], [2.72, 3.81, 15.86], [0.22, 1.9, 15.91], [2.82, 5.72, 16.27], [-1.14, 11.13, 16.98], [-1.14, 7.92, 16.98], [1.58, 3.51, 17.42], [-3.86, 7.92, 17.42], [0.1, 5.72, 18.14], [-2.5, 9.52, 18.5], [0.0, 0.0, 18.54], [0.0, 3.81, 18.54], [2.5, 5.72, 18.59], [-0.1, 9.52, 18.95], [-1.59, 11.69, 19.68], [3.85, 7.36, 19.68], [1.1, 4.06, 20.18], [1.1, 7.37, 20.18], [-2.8, 9.49, 20.98], [-0.26, 13.33, 21.15], [-2.74, 7.58, 21.21], [2.73, 3.81, 21.19], [0.19, 1.94, 21.17], [2.83, 5.71, 21.54], [-1.15, 11.16, 22.42], [-1.05, 7.79, 22.46], [1.68, 3.59, 22.95], [-3.69, 7.84, 23.07], [0.49, 5.71, 24.17], [-2.36, 9.57, 23.72], [-5.33, 7.67, 23.84], [0.1, 3.82, 23.88], [2.85, 5.71, 23.76], [-0.09, 9.47, 24.43], [-1.85, 11.76, 25.4], [3.59, 7.28, 25.4], [1.77, 11.37, 6.91], [1.77, 7.69, 6.91], [-0.18, 13.34, 7.39], [2.92, 9.53, 7.82], [0.28, 7.57, 7.84], [0.28, 11.48, 7.84], [-2.56, 5.72, 7.61], [-0.17, 1.91, 7.85], [-1.64, 4.02, 8.92], [-1.63, 7.42, 8.92], [1.05, 11.68, 9.47], [-4.39, 7.37, 9.46], [2.57, 9.52, 10.1], [-0.21, 5.72, 10.49], [2.79, 7.63, 10.47], [-2.65, 3.81, 10.47], [0.24, 9.53, 10.55], [-2.61, 5.72, 10.89], [-1.15, 3.5, 11.62], [4.3, 7.93, 11.62], [1.58, 11.13, 12.06], [1.58, 7.92, 12.06], [0.1, 13.33, 12.77], [2.95, 9.52, 13.14], [0.0, 7.62, 13.18], [0.0, 11.43, 13.18], [-2.95, 5.72, 13.22], [-0.1, 1.9, 13.59], [-1.58, 4.11, 14.3], [-1.58, 7.32, 14.3], [1.14, 11.73, 14.74], [-4.3, 7.32, 14.74], [2.62, 9.52, 15.45], [-0.22, 5.72, 15.82], [2.72, 7.62, 15.86], [2.72, 11.43, 15.86], [0.22, 9.52, 15.91], [-2.62, 5.72, 16.27], [-1.14, 3.51, 16.98], [4.3, 7.92, 16.98], [1.58, 11.13, 17.42], [1.58, 7.92, 17.42], [0.1, 13.33, 18.14], [2.95, 9.52, 18.5], [0.0, 7.62, 18.54], [0.0, 11.43, 18.54], [-2.95, 5.72, 18.59], [-0.1, 1.9, 18.95], [-1.6, 4.12, 19.72], [-1.6, 7.31, 19.72], [1.11, 11.71, 20.22], [-4.33, 7.34, 20.22], [2.64, 9.56, 20.98], [-0.25, 5.72, 21.08], [2.73, 7.62, 21.19], [-2.74, 3.85, 21.21], [0.19, 9.49, 21.17], [-2.61, 5.71, 21.71], [-1.04, 3.64, 22.46], [4.3, 7.89, 22.42], [1.75, 11.21, 23.07], [1.68, 7.84, 22.96], [0.08, 13.33, 23.73], [3.08, 9.48, 23.72], [0.1, 7.61, 23.88], [0.11, 11.38, 23.84], [-2.86, 5.71, 23.97], [-0.08, 1.96, 24.43], [-1.35, 4.23, 25.36], [-1.35, 7.19, 25.36], [-2.14, 4.2, 37.85], [-3.52, 5.72, 37.94], [0.42, 5.71, 37.59], [-3.35, 5.71, 35.73], [0.57, 5.71, 35.55], [-0.94, 4.17, 35.42], [0.95, 5.71, 33.49], [-0.59, 4.18, 33.34], [-2.13, 5.68, 33.2], [-0.25, 4.2, 31.25], [-1.78, 5.71, 31.09], [2.14, 11.8, 30.96], [-1.44, 5.71, 28.99], [-2.97, 4.18, 28.84], [0.92, 4.2, 28.67], [-2.7, 4.0, 26.81], [1.25, 10.22, 26.72], [-0.24, 5.71, 26.36], [-2.14, 7.25, 37.85], [-3.52, 8.76, 37.94], [0.42, 8.75, 37.59], [-3.35, 8.76, 35.73], [0.57, 8.76, 35.55], [-0.94, 7.22, 35.42], [0.95, 8.75, 33.49], [-0.59, 7.23, 33.34], [-2.13, 8.72, 33.2], [-0.25, 7.25, 31.25], [-1.78, 8.76, 31.11], [-3.3, 7.23, 30.96], [-1.45, 8.77, 29.03], [-2.97, 7.24, 28.84], [0.92, 7.22, 28.67], [-2.7, 7.42, 26.81], [1.27, 13.33, 26.64], [-0.29, 8.82, 26.47], [-2.14, 10.29, 37.85], [1.92, 4.19, 37.94], [0.42, 11.8, 37.59], [2.1, 4.19, 35.73], [0.57, 11.8, 35.55], [-0.94, 10.27, 35.42], [0.95, 11.8, 33.49], [-0.59, 10.28, 33.34], [-2.13, 11.77, 33.2], [-0.25, 10.3, 31.25], [-1.78, 11.81, 31.1], [-3.31, 10.29, 30.96], [-1.43, 11.82, 29.0], [-2.97, 10.3, 28.88], [0.92, 10.24, 28.76], [-2.71, 10.44, 26.85], [-4.2, 8.82, 26.72], [-0.2, 11.84, 26.52], [3.3, 5.72, 37.85], [1.92, 7.24, 37.94], [-5.03, 7.23, 37.59], [2.1, 7.24, 35.73], [-4.87, 7.23, 35.55], [-0.94, 13.32, 35.42], [-4.5, 7.23, 33.49], [-0.59, 13.33, 33.34], [3.31, 7.2, 33.2], [-0.25, 13.35, 31.25], [3.66, 7.23, 31.1], [2.14, 5.7, 30.94], [4.02, 7.22, 29.0], [2.45, 5.71, 28.84], [0.99, 13.33, 28.75], [2.79, 5.71, 26.8], [1.18, 4.21, 26.54], [-0.2, 14.81, 26.52], [3.3, 8.77, 37.85], [1.92, 10.29, 37.94], [0.42, 2.66, 37.59], [2.1, 10.28, 35.73], [0.57, 2.66, 35.55], [4.51, 8.74, 35.42], [0.95, 2.66, 33.49], [-0.59, 1.13, 33.34], [3.31, 10.25, 33.2], [-0.25, 1.15, 31.25], [-1.78, 2.66, 31.11], [2.14, 8.74, 30.96], [-1.45, 2.65, 29.03], [2.47, 8.74, 28.88], [-4.52, 8.79, 28.76], [2.74, 8.6, 26.85], [1.18, 7.21, 26.54], [-0.29, 2.6, 26.47]], "largest_force_eV_per_A": 0.044}, "notes_on_the_results": {"warnings": ["The Fermi level has reached r²SCAN's own conduction band, whose carriers hold it back, so the barriers are less sure. The edges are read just behind the relaxed atoms."]}, "run_times": ["structure search with the learned potential PET-MAD and D3 (230 atoms): 429 s on 16 vCPUs (AMD EPYC).", "r²SCAN+rVV10 potentials and edges of a bulk crystal in our DFT code (20 atoms): 10 s on 16 vCPUs (AMD EPYC).", "HSE06 band edges of a bulk crystal in our DFT code (20 atoms): 12 s on 60 vCPUs (AMD EPYC).", "r²SCAN+rVV10 relaxation of a slab in our DFT code, 3 runs (90 to 230 atoms): 188 to 1,010 s each on 16 vCPUs (Intel Xeon).", "r²SCAN+rVV10 single point of a slab in our DFT code (230 atoms): 467 s on 60 vCPUs (AMD EPYC).", "r²SCAN+rVV10 single point of a slab in our DFT code, 2 runs (90 to 140 atoms): 115 to 214 s each on 16 vCPUs (Intel Xeon)."]}